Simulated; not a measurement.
{"property": "local vibrational modes of a defect", "host": "wurtzite GaN", "formula": "GaN", "defect": "As on a site of N paired with B on a site of Ga", "symbol": "As_N–B_Ga", "charge": "+2", "space_group_of_the_host": "P6_3mc", "series": ["Local modes of B on a site of Ga paired with another defect, in wurtzite GaN", "Local modes of As_N–B_Ga in wurtzite GaN, by charge", "Local modes of As_N–B_Ga(+2) across hosts"], "method": "Every value is calculated by DFT, and not measured, in the plane-wave PAW program VASP 6.6.1, and is in the meta-GGA r²SCAN unless it's under another method's name. The cell has 72 sites, on the lattice of r²SCAN in our DFT code, with one mean-value k-point, a cutoff of 500 eV and the PAW files As_GW, B_GW, Ga_d_GW and N_GW_new. Its charge has a uniform background, and its forces no correction for that. Each run began with a rough one in PBEsol, from neutral atoms, whose mismatch in charge can set off a BRMIX warning there. The form and spin that it starts from were the lowest at this charge in HSE06, in a search of many sites, shapes and spins in our DFT code, on an earlier build, in which this charge is stable for some Fermi levels. That leaves out states whose carrier spreads into the host's bands. Such a search misses a lower form in about 4% of cases. r²SCAN relaxed that start, and moved the light atom (B#1) by ±0.02 Å along three axes. The other force constants began as the perfect supercell's in r²SCAN, with guessed springs for new bonds. Those that a local mode needs were then calculated, by further moves along it, until at least 95% of it lay along calculated moves. That analysis is by our own code. To compare methods, the screened hybrid HSE06 and the GGAs PBEsol and RPBE were each set to relax the defect in that cell, and to move it there along the highest of those modes, up to three (only the highest of a degenerate set), allowing for a small change in their shape. All keep that one lattice. Each method's own would change its values. There is no dispersion term, spin–orbit coupling, temperature or zero-point expansion of the lattice.", "lab_check": "For modes of heavier atoms, r²SCAN passed a check against 45 measured lines in semiconductors, with none in an oxide. It found no mode for one. Its harmonic values of the rest were 2.0% off on average and 9% at worst, and its changes between defects in one host were 8% off, with the right sign in 269 of the 270 that were over 3%. HSE06 was about 2% off, and PBEsol and RPBE 3 to 4% too low. Over both H and heavier atoms, 45 isotope shifts were 4.6% off. Most of the measured lines were read in abstracts, reviews and tables, and no mode in a gap of the host's bands was among them.", "known_error": "In 95 defects in oxides, nitrides and other crystals with wide gaps, a cell of about twice this size changed local modes by 0.5% on average and 2.6% at most, but for one that relaxed otherwise. A 2×2×2 k-mesh changed those of about 120 defects by 0.2% on average and 3% at most. Harder PAW files at 950 eV changed 115 defects' modes by 0.5% on average and 7% at most. Moving every atom changed three defects' by at most 0.2%. A mode near a band's edge can count as local in one cell and not in another, and one can be missed if it's weakly localised, above all in a gap, or if it lies mostly on a displaced neighbour. Under 1,000 cm⁻¹ HSE06's values, which come from its forces, are now and then rough. ", "definitions": "A local mode here lies outside the perfect crystal's phonon bands (over 1% above their top, or in a gap and 2.5% clear of them), and has at least 30% of its kinetic energy on the light atoms and their neighbours. The defect's other atoms may have modes of their own, which are given apart, and only where they were calculated and lie over 2% above the bands. The point group is that of the atoms within about 3 Å of the defect, to 0.05 Å. Modes that it makes degenerate are given as one, at their mean, since the cell's shape and its k-points can split them, and can lower the point group too. Wavenumbers are harmonic unless they're called anharmonic, and are for each element's commonest isotope. Whether a mode shows in infrared absorption or Raman scattering isn't calculated. A light atom's force constants and own wavenumbers are with every other atom held, along its three principal axes, and aren't lines of a spectrum. Its quartiles are those of the wavenumbers among which its kinetic energy along that axis is shared once all atoms move. Inside the host's bands these are rough, since they rest mostly on the perfect crystal's force constants, and are no sharp lines. A small v is a vacancy.", "notes": ["In the search this charge was not stable in r²SCAN, so it may not occur in equilibrium."], "structure_in_r²SCAN": {"shape": "One As lies 0.38 Å from a 4-fold site of N, with 1 N at 2.12 Å, 1 B at 2.16 Å and 3 Ga at 2.30 to 2.49 Å. One B lies 0.47 Å from a 4-fold site of Ga, with 3 N at 1.53 to 1.55 Å and 1 As at 2.16 Å. Those two atoms are 2.16 Å apart. Of the host's other atoms, these have drawn apart: Ga–N from 1.95 to 2.76 Å.", "point_group": "C1", "atoms_Å": {"B#1": "0.000 0.000 0.000", "N#2": "-0.194 1.339 -0.723", "N#3": "-0.191 -0.214 1.509", "N#4": "0.634 -1.155 -0.814", "As#5": "-1.483 -1.272 -0.923", "Ga#6": "-1.841 -3.398 -0.126"}, "largest_force_left_eV/Å": 0.004}, "electrons_in_r²SCAN": {"net_spin_μB": 0, "least_gap_within_one_spin_at_the_k_point_eV": 1.79, "energies_of_other_net_spins_above_it_unrelaxed_eV": {"2 μB": 1.56}}, "top_of_the_host's_phonon_bands_in_r²SCAN": "742 cm⁻¹, from the force constants of a perfect cell of 156 sites. Those lack the long-range field of the longest longitudinal optical waves, which may lie higher, or in a gap. Without that field a gap among the optical bands can also close, and a mode in it then isn't listed.", "local_modes": [{"r²SCAN_wavenumber_cm⁻¹": 922, "degeneracy": 1, "lies": "24% above the host's phonon bands", "shares_of_its_kinetic_energy": {"B#1": 0.63, "N#2": 0.18, "N#3": 0.13}, "moves_for_a_longest_of_1": {"B#1": "0.03 -0.63 0.78", "N#2": "-0.03 0.39 -0.25", "N#3": "-0.01 0.10 -0.39", "N#4": "-0.01 0.08 -0.09"}, "changes_of_bonds_with_those_moves": {"B#1–N#2": 1.39, "B#1–N#3": -1.25}, "direction_of_B#1's_move": "39° from the c axis", "isotopes_in_r²SCAN": [{"change": "¹⁰B in place of ¹¹B at B#1", "wavenumber_cm⁻¹": 950, "shift_cm⁻¹": 28.9}], "by_method_cm⁻¹": {"r²SCAN": 922, "HSE06": 950, "PBEsol": 925, "RPBE": 942}, "methods'_range_as_%_of_their_mean": 3.1}, {"r²SCAN_wavenumber_cm⁻¹": 896, "degeneracy": 1, "lies": "21% above the host's phonon bands", "shares_of_its_kinetic_energy": {"B#1": 0.68, "N#4": 0.15, "N#3": 0.07, "N#2": 0.04}, "moves_for_a_longest_of_1": {"B#1": "-0.20 0.76 0.62", "N#2": "0.04 -0.21 -0.07", "N#3": "0.04 -0.16 -0.24", "N#4": "0.17 -0.31 -0.23"}, "changes_of_bonds_with_those_moves": {"B#1–N#2": -0.56, "B#1–N#3": -0.74, "B#1–N#4": 1.39, "B#1–As#5": 0.59}, "direction_of_B#1's_move": "52° from the c axis", "isotopes_in_r²SCAN": [{"change": "¹⁰B in place of ¹¹B at B#1", "wavenumber_cm⁻¹": 926, "shift_cm⁻¹": 30.1}, {"change": "¹⁵N in place of ¹⁴N at N#4", "wavenumber_cm⁻¹": 892, "shift_cm⁻¹": -4.2}], "by_method_cm⁻¹": {"r²SCAN": 896, "HSE06": 938, "PBEsol": 897, "RPBE": 894}, "methods'_range_as_%_of_their_mean": 4.9}, {"r²SCAN_wavenumber_cm⁻¹": 773, "degeneracy": 1, "lies": "4% above the host's phonon bands, but so near them that the longest longitudinal optical waves, which the cell lacks, may reach it", "motion": "It's mostly a motion of other atoms, with under a tenth of its kinetic energy on B#1.", "shares_of_its_kinetic_energy": {"N#2": 0.31, "N#3": 0.3, "N#4": 0.2, "B#1": 0.08}, "moves_for_a_longest_of_1": {"B#1": "0.53 0.19 0.09", "N#2": "-0.39 0.82 -0.42", "N#3": "-0.27 -0.07 0.94", "N#4": "0.22 -0.65 -0.42"}, "changes_of_bonds_with_those_moves": {"B#1–N#2": 0.91, "B#1–N#3": 0.97, "B#1–N#4": 0.77, "B#1–As#5": 0.55}, "isotopes_in_r²SCAN": [{"change": "¹⁰B in place of ¹¹B at B#1", "wavenumber_cm⁻¹": 776, "shift_cm⁻¹": 3.5}], "by_method_cm⁻¹": {"r²SCAN": 773, "HSE06": 785, "PBEsol": 752, "RPBE": 765}, "methods'_range_as_%_of_their_mean": 4.3}, {"r²SCAN_wavenumber_cm⁻¹": 509, "degeneracy": 1, "lies": "in the gap between the host's phonon bands, from 342 to 538 cm⁻¹", "motion": "It's mostly a motion of other atoms, with under a tenth of its kinetic energy on B#1.", "shares_of_its_kinetic_energy": {"N#4": 0.4, "N#2": 0.29, "N#3": 0.19, "B#1": 0.02}, "moves_for_a_longest_of_1": {"B#1": "-0.09 0.23 -0.10", "N#2": "0.21 -0.02 -0.83", "N#3": "-0.29 0.62 -0.10", "N#4": "0.01 -0.35 0.93"}, "isotopes_in_r²SCAN": [{"change": "¹⁰B in place of ¹¹B at B#1", "wavenumber_cm⁻¹": 510, "shift_cm⁻¹": 0.5}]}, {"r²SCAN_wavenumber_cm⁻¹": 467, "degeneracy": 1, "lies": "in the gap between the host's phonon bands, from 342 to 538 cm⁻¹", "motion": "It mainly stretches As#5–B#1.", "shares_of_its_kinetic_energy": {"N#3": 0.35, "B#1": 0.3, "N#4": 0.12, "N#2": 0.07}, "moves_for_a_longest_of_1": {"B#1": "0.79 0.43 0.43", "N#2": "0.18 0.18 0.33", "N#3": "0.80 0.46 0.21", "N#4": "-0.27 0.31 0.37", "As#5": "-0.03 -0.06 -0.07"}, "changes_of_bonds_with_those_moves": {"B#1–N#3": -0.22, "B#1–N#4": -0.31, "B#1–As#5": 1.07}, "direction_of_B#1's_move": "64° from the c axis", "isotopes_in_r²SCAN": [{"change": "¹⁰B in place of ¹¹B at B#1", "wavenumber_cm⁻¹": 473, "shift_cm⁻¹": 6.2}, {"change": "¹⁵N in place of ¹⁴N at N#3", "wavenumber_cm⁻¹": 461, "shift_cm⁻¹": -5.8}]}, {"r²SCAN_wavenumber_cm⁻¹": 422, "degeneracy": 1, "lies": "in the gap between the host's phonon bands, from 342 to 538 cm⁻¹", "shares_of_its_kinetic_energy": {"N#4": 0.37, "B#1": 0.19, "N#2": 0.19, "N#3": 0.07}, "moves_for_a_longest_of_1": {"B#1": "-0.55 0.60 -0.01", "N#2": "-0.41 0.58 0.02", "N#3": "-0.41 0.16 0.01", "N#4": "0.15 0.99 0.06", "As#5": "-0.05 -0.07 0.00"}, "isotopes_in_r²SCAN": [{"change": "¹⁰B in place of ¹¹B at B#1", "wavenumber_cm⁻¹": 426, "shift_cm⁻¹": 3.7}]}, {"r²SCAN_wavenumber_cm⁻¹": 390, "degeneracy": 1, "lies": "in the gap between the host's phonon bands, from 342 to 538 cm⁻¹", "shares_of_its_kinetic_energy": {"N#4": 0.24, "N#3": 0.23, "B#1": 0.15, "N#2": 0.13, "As#5": 0.03}, "moves_for_a_longest_of_1": {"B#1": "-0.25 -0.36 0.78", "N#2": "-0.09 -0.31 0.66", "N#3": "-0.53 -0.36 0.72", "N#4": "0.48 -0.02 0.87", "As#5": "-0.06 0.00 -0.13"}, "isotopes_in_r²SCAN": [{"change": "¹⁰B in place of ¹¹B at B#1", "wavenumber_cm⁻¹": 393, "shift_cm⁻¹": 2.8}]}, {"r²SCAN_wavenumber_cm⁻¹": 354, "degeneracy": 1, "lies": "in the gap between the host's phonon bands, from 342 to 538 cm⁻¹", "motion": "It's mostly a motion of other atoms, with under a tenth of its kinetic energy on B#1.", "shares_of_its_kinetic_energy": {"N#4": 0.37, "As#5": 0.13, "Ga#6": 0.06, "B#1": 0.06, "N#3": 0.02}, "moves_for_a_longest_of_1": {"B#1": "0.39 -0.06 -0.18", "N#2": "0.05 -0.09 -0.12", "N#3": "0.14 0.03 -0.18", "N#4": "0.98 0.19 -0.02", "As#5": "-0.11 -0.22 -0.08", "Ga#6": "0.03 0.17 -0.08"}, "changes_of_bonds_with_those_moves": {"B#1–As#5": 0.4}, "isotopes_in_r²SCAN": [{"change": "¹⁰B in place of ¹¹B at B#1", "wavenumber_cm⁻¹": 354, "shift_cm⁻¹": 0.9}, {"change": "¹⁵N in place of ¹⁴N at N#4", "no_value": "It then mixes with other modes, or no longer counts as local."}]}], "light_atoms_in_r²SCAN": [{"atom": "B#1", "neighbours_Å": {"N#2": 1.534, "N#3": 1.536, "N#4": 1.549, "As#5": 2.16}, "principal_axes": [{"axis": "-0.13 0.98 -0.14", "force_constant_eV/Å²": 24.9, "own_wavenumber_cm⁻¹": 785, "quartiles_cm⁻¹": [470, 900, 920]}, {"axis": "0.11 -0.12 -0.99", "force_constant_eV/Å²": 24.7, "own_wavenumber_cm⁻¹": 781, "quartiles_cm⁻¹": [470, 900, 920]}, {"axis": "0.99 0.14 0.09", "force_constant_eV/Å²": 12.8, "own_wavenumber_cm⁻¹": 563, "quartiles_cm⁻¹": [470, 550, 650]}]}], "bonds_by_method_Å": {"mean from B#1 to N#2, N#3 and N#4": {"r²SCAN": 1.54, "HSE06": 1.535, "PBEsol": 1.544, "RPBE": 1.541}}, "host_crystal": {"primitive_cell_Å": ["3.1839 0.0000 0.0000", "-1.5920 2.7574 0.0000", "0.0000 0.0000 5.1846"], "supercell_matrices": {"72 sites": [[-2, 1, 1], [2, -1, 1], [3, 3, 1]]}}, "run_times": ["r²SCAN relaxation, force constants and local modes, in VASP, in the small cell (72 atoms): 10,907 s on 16 vCPUs (Intel Xeon).", "HSE06 relaxation and displacements, in VASP, in the small cell (72 atoms): 3,706 s on 32 vCPUs (Intel Xeon).", "PBEsol relaxation and displacements, in VASP, in the small cell (72 atoms): 531 s on 16 vCPUs (AMD EPYC).", "RPBE relaxation and displacements, in VASP, in the small cell (72 atoms): 747 s on 16 vCPUs (AMD EPYC).", "r²SCAN single point at another spin, in VASP, in the small cell (72 atoms): 198 s on 16 vCPUs (Intel Xeon)."]}